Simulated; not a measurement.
{"reaction": "Mo((CH3)3CN)2Cl2 + SiF2 → Mo((CH3)3CN)2(SiClF2)Cl", "what": "Insertion in the gas: SiF2 inserts into the Mo–Cl bond.", "abbreviations": {"(CH3)3CN": "tert-butylimido, bound by N"}, "about": "One reaction of two uncharged molecules in the gas. The first is a precursor for atomic layer or chemical vapour deposition, a fragment of one or the product of its earlier exchanges, and the other a co-reactant, etchant, by-product or radical that it may meet. Such reactions run where doses overlap, and are only analogues of those on a surface. The reaction was listed by rule, so the same pair may react faster in another way, and its molecules may never have been made. Each is taken as a monomer, though some, such as BH3 and many of Al's, dimerise. Formulas show which atoms are joined, and no multiple bonds.", "method": {"program": "PySCF 2.15.1, in Gaussian basis sets with density fitting. Elements beyond Kr have scalar-relativistic core potentials, and lighter ones no relativity.", "search": "The learned potential OrbMol-v2 searched each molecule's shapes, conformers and spins. It sought the path from random guesses with the bonds half made, and by drawing the free molecules together, and followed each saddle down on both sides. Isomers of one complex are taken to interconvert freely.", "structures": "The lowest few forms of each molecule and the lowest path's saddles were relaxed in ωB97X-D3(BJ), in def2-TZVP with def2-SVP on C and H. So were that path's intermediates, and the reactants' complex and the deepest one where the potential binds them by over 34 kJ/mol, in one whole spin. That functional also gave the harmonic vibrations (by finite differences), the dipoles, the Mayer bond orders and the Hirshfeld charges, whose free atoms are spherical, spin-restricted Hartree–Fock ones.", "energies": "Single points on those structures in def2-TZVPD, with no counterpoise correction. ωB97M-V is the main method, and each molecule has the spin that is lowest in it. Open shells are unrestricted, and so is a singlet saddle, pair's complex or molecule with a partly filled d shell, where ωB97X-D3(BJ) finds that lower. Those states were tested for stability only in that functional, from which the others start. The d⁰ molecules of Cr, Ru and Os were tested too, unless a doubt says otherwise, but are taken as open shells only where all four functionals prefer that by 8 kJ/mol or more, since exact exchange favours it. Other singlet molecules are restricted and untested. r²SCAN has no exact exchange, and usually puts barriers too low. Spin–orbit coupling is left out, but for the levels of free O, OH and halogen atoms, which are from separate first-order PBE0 runs in our DFT code.", "thermal_terms": "Ideal gases at 1 bar, of rigid rotors with unscaled harmonic vibrations, each in one conformer. The entropy of modes under about 100 cm⁻¹ is damped by Grimme's formula. All the methods share these terms.", "rates": "Transition-state theory from the free reactants over each saddle, with Eckart's tunnelling. That is in series with their meeting, as hard spheres 5 Å across, and with the products' parting, by detailed balance with such a meeting (or for a single product, with its falling apart at kT/h). They're forward rates, in the limit of high pressure, with any complex in a steady state. An error of 10 kJ/mol changes one eightfold at 300 °C. The shared entropies' error can be tenfold too, and isn't in the spread."}, "known_errors": ["Against measurements on small molecules, ωB97M-V missed three of our five marks. Its reaction enthalpies are off by 7 kJ/mol on average (8%) in 27 cases with no transition metal, which passed, and by 20 (24%) in 14 with one, which missed. Its 16 rates of abstraction are off threefold on average, which passed. Its 12 other rates are off twentyfold, and their changes between like cases by 106%, which missed. The worst are its only two of transition metals: Ti(NMe2)4 with NH3 is ten million times too slow, for no known reason, and Fe(CO)4 with H2, which changes spin, 20,000 times too fast. Its 20 activation energies are off by 7 kJ/mol (42%), which missed. In that order CCSD(T), which lacks that Ti case, is off by 6%, 16%, elevenfold, eightfold and 21%. Four more cases have no calculated rate. Nearly all the rates are of silanes and germanes, and none is of Mo, W, Ru, Rh or Ir, nor of an exchange between centres, a silylation, an addition to an oxo or a transfer of O.", "In 47 random cases with a rate, most of them small, a separate search from other random starts gave one over ten times higher in 1 (2%), by 300,000 times, and over ten times lower in 2.", "DFT refines only the potential's lowest saddle for a stage, unless that fails. "], "molecules": {"Mo((CH3)3CN)2Cl2": {"spin": "singlet", "reacting_bonds": ["Mo–Cl 2.29 Å, order 0.93"], "charges_e": ["Mo +0.70"], "dipole_D": 4.98, "symmetry_number": 2}, "SiF2": {"spin": "singlet", "dipole_D": 1.09, "symmetry_number": 2}, "Mo((CH3)3CN)2(SiClF2)Cl": {"spin": "singlet", "reacting_bonds": ["Mo–Si 2.47 Å, order 0.91", "Si–Cl 2.05 Å, order 1.16"], "charges_e": ["Mo +0.59", "Si +0.33"], "dipole_D": 5.05, "symmetry_number": 1}}, "the_parted_bond_in_the_product": "Mo–Cl 3.73 Å, order 0.06", "reaction_enthalpy_at_298_K_kJ_mol": {"ωB97M-V": -148.1, "PW6B95-D3(BJ)": -153.4, "PBE0-D3(BJ)": -163.5, "r²SCAN-D4": -161.8, "range": "15.4 kJ/mol, 10% of their mean size", "signs": "agree"}, "of_which_zero_point_kJ_mol": 8.2, "reaction_entropy_at_298_K_J_mol_K": -178.1, "ωB97M-V_reaction_free_energy_at_1_bar_kJ_mol": {"100 °C": -81.0, "200 °C": -62.3, "300 °C": -43.7, "400 °C": -25.3}, "paths": [{"whole_spin": "singlet", "tries": 88, "path": "The lowest found. A lower one may exist.", "stages": [{"no_barrier": "On the potential the free reactants can fall together into the product with no barrier. ωB97X-D3(BJ) single points at 19 places on that approach, from +4 to -184 kJ/mol over those molecules in their lowest spins, show none over 4 kJ/mol, though one between two of them wouldn't show, and that functional and basis tend to bind more than ωB97M-V does."}], "lowest_complexes_found": [{"what": "the reactants' complex", "enthalpy_over_the_free_reactants_at_298_K_kJ_mol": {"ωB97M-V": -28.2, "PW6B95-D3(BJ)": -31.6, "PBE0-D3(BJ)": -28.9, "r²SCAN-D4": -30.2, "range": "3.4 kJ/mol, 11% of their mean size", "signs": "agree"}, "entropy_at_298_K_J_mol_K": -172.8, "parting": ["Mo–Cl 2.43 Å, order 0.69"], "forming": ["Mo–Si 3.39 Å, order 0.06", "Si–Cl 2.47 Å, order 0.48"], "other_bonds_between_the_two": ["Mo–F 2.34 Å, order 0.21"], "charge_on_the_first_reactants_atoms_e": 0.14}]}], "rates": {"no_saddle": "The methods enter only by the reaction's free energy, so their agreement says nothing of the rate's error.", "°C": [100, 200, 300, 400], "log10_rate_constant_cm3_per_molecule_and_s": {"hard spheres": [-9.5, -9.5, -9.4, -9.4]}, "ωB97M-V_log10_chance_per_collision": [0.0, 0.0, 0.0, 0.0], "ωB97M-V_limited_at_300_°C_by": "the reactants' meeting, so this is only a ceiling, and the need to line up can make the real rate far lower"}, "doubts": ["A single product has to lose its energy in collisions, so at a reactor's low pressure the rate can be far lower, or the product may fall apart in another way."], "run_times": ["search over shapes, conformers and spins, with the learned potential OrbMol-v2, 2 runs (31 to 34 atoms): 95 to 216 s each on 16 vCPUs (AMD EPYC, Intel Xeon).", "ωB97X-D3(BJ) relaxations and vibrations, and single points in four functionals, in PySCF (31 atoms): 3,933 s on 16 vCPUs (AMD EPYC).", "search over shapes, conformers and spins, with the learned potential OrbMol-v2 (3 atoms): 10 s on 4 vCPUs (AMD EPYC).", "ωB97X-D3(BJ) relaxations and vibrations, and single points in four functionals, in PySCF (3 atoms): 40 s on 4 vCPUs (AMD EPYC).", "ωB97X-D3(BJ) relaxations and vibrations, and single points in four functionals, in PySCF (34 atoms): 9,332 s on 32 vCPUs (Intel Xeon).", "search for a reaction's path, with the learned potential OrbMol-v2 (34 atoms): 1,611 s on 16 vCPUs (AMD EPYC).", "ωB97X-D3(BJ) single points along a path, in PySCF (34 atoms): 2,510 s on 32 vCPUs (Intel Xeon).", "ωB97X-D3(BJ) relaxation of a complex, its vibrations, and single points in four functionals, in PySCF (34 atoms): 7,931 s on 32 vCPUs (AMD EPYC)."]}